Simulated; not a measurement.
{"formula": "Y3PO3", "space_group": "C2/m", "property": "effective masses", "method": {"name": "r²SCAN without spin–orbit coupling or phonons, as the bare bands' conductivity masses, averaged over each edge's carriers at 300 K", "program": "The DFT code and BoltzTraP2 26.3.1", "known_error": "In our tests against HSE06 with spin–orbit coupling, r²SCAN's mean masses were 8% off for the electrons of 12 semiconductors and 13% off for the holes of nine, which were mostly too light."}, "notes": ["A carrier's mass is the harmonic mean over directions.", "The distance to the next band is the least at one k-point, among the states within 0.1 eV of the edge.", "Coordinates of k are in the reciprocal axes of the conventional cell.", "The remaining notes are on the crystal's structure and ground state.", "The gap in r²SCAN is typically 20 to 30% too narrow, by our tests."], "caution": "Some of these results are doubtful; see the notes after them.", "values": {"electron_mass_mₑ": 1.9, "electron_masses_by_direction_mₑ": {"normal to the ab plane": 1.0, "along b": 2.6, "along a": 4.8}, "electron_density_of_states_mass_mₑ": 3.2, "effective_density_of_conduction_states_at_300_K_per_cm3": 1.4e+20, "conduction_bottom_at": "near k = (1, 0.24, 0)", "distance_to_the_next_conduction_band_eV": 0.09, "hole_mass_mₑ": 0.45, "hole_masses_by_direction_mₑ": {"along b": 0.16, "at 6° from a": 4.4, "at 6° from the normal to the ab plane": 11}, "hole_density_of_states_mass_mₑ": 2.0, "effective_density_of_valence_states_at_300_K_per_cm3": 7e+19, "valence_top_at": "near k = (0.13, 0, 0.27)", "distance_to_the_next_valence_band_eV": 0.04}, "structure": {"cell": {"a": 12.798, "b": 3.699, "c": 11.544, "beta": 118.67}, "sites": [["Y", "4i", 0.1129, 0, 0.4425], ["Y", "4i", 0.1256, 0, 0.8896], ["Y", "4i", 0.3299, 0, 0.785], ["P", "4i", 0.3815, 0, 0.316], ["O", "4i", 0.0675, 0, 0.201], ["O", "4i", 0.3104, 0, 0.5883], ["O", "4i", 0.3357, 0, 0.9853]], "relaxed_in": "r²SCAN", "starting_structure": "a guess, made by putting other elements into a known structure and scaling its cell"}, "ground_state": {"method": "r²SCAN", "program": "dft", "energy_above_hull_meV_per_atom": 99, "magnetic_order": "none"}, "notes_on_the_results": {"notes": ["HSE06 puts the valence top at zone-boundary point k = (0, 0, 0.5), so the holes' masses may differ from these."]}, "run_times": {"this_property": ["r²SCAN single point with band energies, 6 runs (14 atoms, 36 k-points): from 8 s (bands at 64 k-points) to 12 s (bands at 320 k-points) on 16 vCPUs (AMD EPYC), summing to 61 s.", "r²SCAN single point with band energies (14 atoms, 36 k-points, bands at 1 k-point): 9 s on 4 vCPUs (AMD EPYC).", "BoltzTraP2, band interpolation and Boltzmann transport (14 atoms, 4 bands, 620 irreducible k-points): 27 s on 4 vCPUs (Intel Xeon).", "Together these used 19 vCPU-minutes."]}}